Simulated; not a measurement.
{"formula": "Rh2SbTe3", "space_group": "Pm", "property": "plasma frequency and Fermi velocity", "method": {"name": "r²SCAN", "program": "The DFT code and BoltzTraP2 26.3.1", "known_error": "In our tests on 28 metals, its plasma frequencies missed the measured ones by 13% in the median and were mostly too high, most of all in the magnets Fe and FeSn, at 1.7 and 2.6 times the measured."}, "notes": ["BoltzTraP2 interpolated the bands from 387 irreducible k-points. The sums over the Fermi surface are at 300 K, without spin–orbit coupling. The plasma frequency is Drude's, unscreened. All electrons are taken to have one mean free path λ, which isn't calculated. Correlations that make electrons heavier are left out."], "structure": {"cell": {"a": 5.407, "b": 4.073, "c": 6.448, "beta": 90.41}, "sites": [["Rh", "1a", 0, 0, 0], ["Rh", "1b", 0.495, 0.5, 0.5033], ["Sb", "1a", 0.2223, 0, 0.6351], ["Te", "1a", 0.787, 0, 0.3741], ["Te", "1b", 0.2788, 0.5, 0.1352], ["Te", "1b", 0.7192, 0.5, 0.8682]], "relaxed_in": "r²SCAN", "starting_structure": "a guess, made by putting other elements into another crystal's structure, and relaxing or resizing it with learned potentials"}, "values": {"plasma_frequency_eV": 3.13, "rms_fermi_velocity_1e5_m_per_s": 4.42, "resistivity_times_mean_free_path_1e-16_ohm_m2": 24.0, "lowest_plasma_frequency_eV": 2.78, "highest_plasma_frequency_eV": 3.38, "resistivity_times_mean_free_path_along_best_axis_1e-16_ohm_m2": 21.4, "resistivity_times_mean_free_path_along_worst_axis_1e-16_ohm_m2": 29.2}, "ground_state": {"method": "r²SCAN", "program": "dft", "energy_above_hull_meV_per_atom": 22, "magnetic_order": "none"}, "notes_on_the_results": {"notes": ["The plasma frequency is 3.38 eV at 6° from the normal to the bc plane, 3.21 along b and 2.78 at 6° from c, with a root mean square of 3.13. On their own k-mesh, these sums have 0.45 states per eV and atom at the Fermi level.", "The resistivity times λ is 21.4 × 10⁻¹⁶ Ω m² at 8° from the normal to the bc plane, 22.7 along b and 29.2 at 8° from c, with a harmonic mean of 24.0."]}, "run_times": {"this_property": ["r²SCAN single point with band energies (6 atoms, 300 k-points, bands at 140 k-points): 26 s on 4 vCPUs (AMD EPYC).", "r²SCAN single point with band energies, 2 runs (6 atoms, 300 k-points): 10 s (bands at 387 k-points) and 13 s (bands at 320 k-points) on 16 vCPUs (AMD EPYC).", "BoltzTraP2, band interpolation and Boltzmann transport, 2 runs (6 atoms, 4 bands): 4 s (140 irreducible k-points) and 4 s (387 irreducible k-points) on 4 vCPUs (AMD EPYC).", "Together these used 8.4 vCPU-minutes."]}}